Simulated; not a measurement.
{"property": "how strain changes a point defect's energies", "host": "β-Si3N4", "formula": "Si3N4", "defect": "C on a site of N paired with C on a site of N", "symbol": "C_N–C_N", "method": "Plane-wave PAW DFT, in a supercell of 168 sites with one k-point away from Γ, Gaussian smearing of 0.01 eV and no symmetry, at 0 K and without vibrations, dispersion or spin–orbit coupling. Each charge starts from its own lowest site, structure and spin, which a search of many sites, rebonded shapes and random moves had found in r²SCAN and HSE06, without strain and with an older build. HSE06 relaxed the atoms to 0.005 eV/Å without strain, and to 0.01 at each strain of the series. DD-r²SCAN and r²SCAN each moved the atoms again, without strain. Each method has its own lattice and elastic constants, and its cutoff's middle is 510 eV in HSE06, 570 eV in DD-r²SCAN and 570 eV in r²SCAN. DD-r²SCAN is a dielectric-dependent global hybrid on r²SCAN, whose 24.8% of exact exchange is the inverse of r²SCAN's optical permittivity. Each relaxed cell was searched for lower electronic states. A strained one starts from the unstrained structure and magnetic order, so another form may come lower under strain. Dipoles come from the stress less the perfect supercell's, averaged over the defect's own symmetry. Charged formation energies have Kumagai and Oba's correction, with r²SCAN's static permittivity and its slope in the strain. Their dipoles take the band edge's own slope, in place of the program's estimated offset.", "known_error": "Against measurements, and as a share of their mean size, HSE06 missed the volumes of 12 dopants in Si, Ge, GaAs and diamond by 20% on average, the pressure shifts of 16 levels in Si, Ge, GaAs and InP by 19%, and the traceless dipoles of 6 defects in Si and diamond by 26%, with every clear sign right. Most of those levels' shifts are largely the band's own. No other host was checked, and so no oxide or nitride.", "definitions": "Strain and stress are positive in tension. The conventional cell's a lies along x and its b in the plane of x and y, and tensors are listed as xx, yy, zz, yz, xz and xy. The elastic dipole is minus the formation energy's slope in the strain, with the atoms' chemical potentials fixed. The relaxation volume is that energy's slope in the pressure, where 1 Å³ is 6.24 meV/GPa. It's the crystal's change of volume at a fixed number of sites. An atom's listed neighbours are only its nearest, and may leave out bonds that are over about a tenth longer. A charged defect's values depend on where its electrons go, and have the Fermi level tied to the valence band's top unless they name the conduction band. Where a strain splits either edge, dipoles and slopes take its mean, while the series takes the highest valence state and the lowest conduction one. Under biaxial strain the crystal is a film on the named plane with a free face, and under uniaxial stress a bar along the named direction with free sides, both by linear elasticity. Slopes are for the printed orientation under each equivalent plane or direction. The series takes at each sign the one that lowers the energy most, as if the defect could turn. Each charge is oriented and turned by itself, so the difference of two charges' printed slopes needn't be a level's. The values hold only for the printed form and its copies under the host's symmetry. Any form on an unlike site or along an unlike bond wasn't strained, though it can lie close in energy and have slopes of the other sign.", "notes": ["At the charge -2: In the search this pair lay above its separated parts at every Fermi level, so it isn't bound, and would last only while they can't move."], "host_crystal": {"space_group": "P6_3/m", "a_b_c_Å": {"HSE06": [7.598, 7.598, 2.903], "DD-r²SCAN": [7.566, 7.566, 2.892], "r²SCAN": [7.605, 7.605, 2.906]}, "volume_per_atom_Å3": {"HSE06": 10.36, "DD-r²SCAN": 10.24, "r²SCAN": 10.4}, "bulk_modulus_GPa": {"HSE06": 257, "DD-r²SCAN": 269, "r²SCAN": 254}, "elastic_constants_in_HSE06_GPa": {"C11": 439, "C12": 199, "C13": 116, "C33": 571, "C44": 109, "C66": 120}, "band_gap_eV": {"HSE06": 5.78, "DD-r²SCAN": 7.01, "r²SCAN": 4.99}, "gap_under_pressure_meV_per_GPa": {"HSE06": 13.8, "DD-r²SCAN": 14.1, "r²SCAN": 14.4}, "dipole_to_add_per_unit_charge_for_the_conduction_band_in_HSE06_eV": [-4.3, -4.3, 21.1, 0.0, 0.0, 0.0]}, "states": [{"charge": 0, "net_spin_μB": 0, "structure_in_HSE06": {"point_group_within_0.1_Å": "-6", "in_words": "One C has 1 C at 1.68 Å and 3 Si at 1.88 Å, and lies 0.61 Å from a site of N, which in the perfect crystal has 3 neighbours at a mean 1.73 Å. A second has the same distances.", "nearest_atoms_Å": ["C 0.00 0.00 -0.84", "C 0.00 0.00 0.84", "Si -0.21 -1.79 -1.38", "Si -1.44 1.07 -1.38", "Si 1.65 0.71 -1.38", "Si -0.21 -1.79 1.38", "Si -1.44 1.07 1.38", "Si 1.65 0.71 1.38"]}, "Bader_charges_and_volumes_in_HSE06": "C -2.14 e and 14.2 Å³; C -2.14 e and 14.2 Å³; the perfect host's N -2.39 e and 15.7 Å³; the perfect host's Si +3.19 e and 3.2 Å³", "elastic_dipole_eV": {"HSE06": [13.5, 13.5, -9.1, 0.0, 0.0, 0.0], "DD-r²SCAN": [14.2, 14.2, -9.3, 0.0, 0.0, 0.0], "r²SCAN": [13.7, 13.7, -9.1, 0.0, 0.0, 0.0]}, "relaxation_volume_Å3": {"HSE06": 4.1, "DD-r²SCAN": 4.1, "r²SCAN": 4.2}, "slopes_of_the_formation_energy": {"meV_per_%_of_biaxial_strain": {"(0 0 1)": {"HSE06": -307, "DD-r²SCAN": -322, "r²SCAN": -310}}, "meV_per_%_of_strain_under_uniaxial_stress": {"[1 0 0], [1 1 0], [0 1 0]": {"HSE06": -88, "DD-r²SCAN": -93, "r²SCAN": -90}}}}, {"charge": -2, "net_spin_μB": 0, "structure_in_HSE06": {"point_group_within_0.1_Å": "-1", "in_words": "One C has 3 Si at 1.73 to 1.75 Å, and lies on a site of N, which in the perfect crystal has 3 neighbours at a mean 1.73 Å. A second has the same distances.", "nearest_atoms_Å": ["C -1.45 -0.19 -0.73", "C 1.45 0.18 0.73", "Si -1.58 1.54 -0.73", "Si 1.58 -1.54 0.73", "Si 1.39 1.14 2.18", "Si -1.39 -1.15 -2.18", "Si 1.35 1.14 -0.72", "Si -1.35 -1.15 0.72"]}, "Bader_charges_and_volumes_in_HSE06": "C -2.90 e and 19.4 Å³; C -2.90 e and 19.4 Å³", "elastic_dipole_eV": {"HSE06": [1.7, 18.0, 17.6, 0.3, 0.3, 0.4], "DD-r²SCAN": [1.7, 19.0, 18.2, 0.3, 0.3, 0.5], "r²SCAN": [1.8, 18.3, 17.3, 0.3, 0.3, 0.5]}, "relaxation_volume_Å3": {"HSE06": 7.6, "DD-r²SCAN": 7.6, "r²SCAN": 7.8}, "relaxation_volume_with_the_Fermi_level_at_the_conduction_band_Å3": {"HSE06": 3.2, "DD-r²SCAN": 3.1, "r²SCAN": 3.1}, "slopes_of_the_formation_energy": {"meV_per_%_of_biaxial_strain": {"(0 0 1)": {"HSE06": -126, "DD-r²SCAN": -133, "r²SCAN": -132}}, "meV_per_%_of_strain_under_uniaxial_stress": {"[1 0 0]": {"HSE06": 80, "DD-r²SCAN": 85, "r²SCAN": 80}, "[1 1 0]": {"HSE06": -99, "DD-r²SCAN": -107, "r²SCAN": -104}, "[0 1 0]": {"HSE06": -90, "DD-r²SCAN": -93, "r²SCAN": -91}}}}], "levels": [{"transition": "(0/-2)", "notes": ["These charges' lowest forms are different centres, on unlike sites, along unlike axes or with their parts exchanged. So this level and its shifts hold only if the defect can move from one to the other."], "above_the_valence_band_eV": {"HSE06": 3.39, "DD-r²SCAN": 3.9, "r²SCAN": 2.66}, "growth_of_its_distance_from_the_valence_band_meV_per_GPa": {"HSE06": 11, "DD-r²SCAN": 11, "r²SCAN": 11}, "growth_of_its_distance_from_the_conduction_band_meV_per_GPa": {"HSE06": 3, "DD-r²SCAN": 3, "r²SCAN": 3}}], "agreement_of_the_methods": "Each of the defect's volumes and slopes has 3 methods. Of the 10 that aren't close to zero, they agree on every sign, and their range is a median 4% of the largest size. They agree on the order of the charges' volumes.", "series_in_HSE06": {"hydrostatic_pressure": {"volume_change_%": [-1.5, 0.0, 1.5], "pressure_GPa": [3.96, 0.0, -3.74], "band_gap_eV": [5.837, 5.784, 5.731], "charge_0": {"change_in_formation_energy_meV": [97, 0, -99], "mean_distance_from_C_to_its_1_nearest_C_Å": [1.667, 1.678, 1.688]}, "charge_-2": {"change_in_formation_energy_meV": [184, 0, -184], "mean_distance_from_C_to_its_3_nearest_Si_Å": [1.729, 1.737, 1.744]}, "(0/-2)_between_different_centres_above_the_valence_band_eV": [3.437, 3.393, 3.35]}, "biaxial_strain_on_(0 0 1)": {"strain_%": [-2.0, -1.0, 0.0, 1.0, 2.0], "stress_GPa": [-12.24, -6.02, 0.0, 5.8, 11.34], "volume_change_per_unit_strain": 1.59, "band_gap_eV": [5.433, 5.61, 5.784, 5.918, 5.763], "rise_of_the_valence_top_beyond_its_mean_slope_meV": [2, 1, 0, 1, 4], "charge_0": {"change_in_formation_energy_meV": [578, 298, 0, -315, -643], "mean_distance_from_C_to_its_1_nearest_C_Å": [1.657, 1.668, 1.678, 1.686, 1.693]}, "charge_-2": {"change_in_formation_energy_meV": [234, 121, 0, -129, -268], "mean_distance_from_C_to_its_3_nearest_Si_Å": [1.725, 1.731, 1.737, 1.743, 1.749]}, "(0/-2)_between_different_centres_above_the_valence_band_eV": [3.221, 3.305, 3.393, 3.486, 3.581]}, "uniaxial_stress_along_[1 0 0]_unless_another_is_named": {"strain_%": [-1.0, 0.0, 1.0], "stress_GPa": [-3.38, 0.0, 3.43], "volume_change_per_unit_strain": 0.46, "band_gap_eV": [5.732, 5.784, 5.831], "charge_0": {"change_in_formation_energy_meV": [86, 0, -91], "mean_distance_from_C_to_its_1_nearest_C_Å": [1.675, 1.678, 1.68]}, "charge_-2": {"direction": ["[1 0 0]", null, "[1 1 0]"], "change_in_formation_energy_meV": [-84, 0, -102], "mean_distance_from_C_to_its_3_nearest_Si_Å": [1.738, 1.737, 1.74]}, "(0/-2)_between_different_centres_above_the_valence_band_eV": [3.308, 3.393, 3.387]}}, "run_times": ["HSE06 relaxation and search for lower states of the perfect supercell, in the DFT code (168 atoms): 25 s on one H200.", "HSE06 relaxation and search for lower states, in the DFT code, 2 runs (168 atoms): 23 s each on one H100.", "HSE06 relaxations and searches for lower states under strain of the perfect supercell, in the DFT code, 3 runs (168 atoms): 36 to 72 s each on one H200.", "HSE06 relaxations and searches for lower states under strain, in the DFT code, 2 runs (168 atoms): 134 to 162 s each on one H100.", "HSE06 relaxations and searches for lower states under strain of the perfect supercell, in the DFT code (168 atoms): 38 s on one H100.", "DD-r²SCAN relaxation and search for lower states of the perfect supercell, in the DFT code (168 atoms): 33 s on one H100.", "DD-r²SCAN relaxation and search for lower states, in the DFT code, 2 runs (168 atoms): 31 to 32 s each on one H100.", "r²SCAN relaxation and search for lower states of the perfect supercell, in the DFT code (168 atoms): 95 s on 8 vCPUs (AMD EPYC).", "r²SCAN relaxation and search for lower states, in the DFT code, 2 runs (168 atoms): 136 to 141 s each on 8 vCPUs (AMD EPYC 9755, Intel Xeon)."]}